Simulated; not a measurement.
{"subject": "a clean grain boundary", "material": "Ge (diamond)", "boundary": "Σ19 (331)[1-10] symmetric tilt boundary", "method": "Plane-wave PAW DFT in our DFT code, at 0 K, without vibrations or spin–orbit coupling. The cell is a periodic bicrystal of 48 atoms, with two equivalent boundaries about 16 Å apart. r²SCAN relaxed its atoms (to 0.01 eV/Å, from a shaken start in place of the program's test for saddles) and its third vector, with the other two held at r²SCAN's bulk lattice. The boundary's energy is the bicrystal's excess over the perfect crystal, on the same k-points in the plane. The work of separation is the energy to part one boundary into two faces in the same repeat, so it has no plastic work and no larger reconstruction. The faces are as the cut leaves them, and may keep part of the boundary. r²SCAN relaxed the faces on a coarser mesh, and their energy is on the bicrystal's. The values in HSE06 and PBEsol are single points on r²SCAN's structures, scaled evenly to each method's own bulk volume. The bicrystal's mesh has 12 k-points (7 in HSE06), a Gaussian smearing of 0.01 eV is extrapolated to none, and the smooth cutoff's middle is 450 eV in r²SCAN, 300 eV in HSE06 and 450 eV in PBEsol. The search for lower electronic states was on for these energies.", "search": "Potentials only proposed the structures. 647 trials, many with annealing, varied the grains' slide and the boundary's number of atoms, in repeats of up to 2 coincidence cells. Most ran on Tersoff's and Kumagai's potentials for silicon, scaled to this lattice, and the learned potential PET-MAD ranked the best. The first two searches, which were independent, ended on the same energy. No other form came close on the potential, and r²SCAN relaxed this one. The cut is the weakest that the potential found among 20 flat and wavy ones, with the two weakest compared in r²SCAN.", "lab_check": "Our energies of semiconductors' boundaries have no lab check, as we found no usable measurement in Si or Ge.", "our_tests": "These are of samples from all our crystals. Of 62 boundaries searched again, about three times as long and from other seeds, 4 fell by 3 to 5% in energy and no other by over 1%. In 30, grains 1.7 times as thick changed the energy by 1.3% on average (at most 6.5%), and the excess volume by 0.03 Å (10% of its mean). Relaxing 13 again, with no symmetry and the program's own tolerances and test for saddles, left 12 within 0.5%, while one grain of the other transformed. On six, VASP's r²SCAN was within 3% of our DFT code's in the work of separation, and in the energy within 4%, or 0.003 J/m² for a twin of 0.02.", "doubts": ["Its work of separation is an upper bound, as a larger repeat or a further search may find a weaker cut.", "Some of these results are doubtful; see the notes after them."], "geometry": {"relation": "The upper grain is the lower one turned by 180° about the boundary's normal.", "disorientation_deg": 26.5, "lower_grain's_directions": {"x": "[1-10]", "y": "[11-6]"}, "r²SCAN_lattice_constants_A": [5.677, 5.677, 5.677], "in_series": ["symmetric tilt about [1-10], at 153.5° (the tilt angle, which is 0° on (001))"]}, "boundary_energy_J_m2": {"r²SCAN": 0.274, "HSE06": 0.273, "PBEsol": 0.226}, "work_of_separation_J_m2": {"r²SCAN": 2.27, "HSE06": 2.24, "PBEsol": 2.07}, "agreement": "The methods agree on the sign of the boundary's energy, and span 18% of r²SCAN's value. The methods agree on the sign of the work of separation, and span 9% of r²SCAN's value.", "r²SCAN_plain_faces": {"about": "r²SCAN relaxed the perfect crystal's slab, 14 Å thick or more and in its smallest repeat, at the flat cut on this plane that the potential found weakest. Where the grains' planes differ, it's the mean of their two slabs. The work to those faces is the work of that cleaving less the boundary's energy.", "work_of_cleaving_the_perfect_crystal_J_m2": 2.54, "work_of_separation_to_those_faces_J_m2": 2.27}, "r²SCAN_form": {"about": "A bond joins atoms within 3.07 Å. An atom is disturbed if its nearest shells, of twelve or more atoms, lie, as a root mean square, over a tenth of the shortest bond from their places in either grain. A hole's radius is the distance from its middle to the nearest nucleus. Counts are for one boundary.", "excess_volume_A3_per_A2": 0.04, "repeat_in_coincidence_cells": 1, "repeat's_area_A2": 35.1, "the_boundary's_plane_is": "a mirror", "disturbed_atoms_per_nm2": 28.5, "net_bonds_missing_per_nm2": 0.0, "bonds_cut_in_separation_per_nm2": 8.5, "shortest_distances_A": {"bicrystal": {"Ge–Ge": 2.39}, "bulk": {"Ge–Ge": 2.46}}, "roomiest_hole's_radius_A": {"bicrystal": 2.81, "bulk": 2.46}}, "r²SCAN_sites": {"about": "The 8 most disturbed of the boundary's unlike sites, and then the bulk's.", "columns": ["element", "height_over_the_boundary_A", "in_each_repeat", "bonds", "shortest_bond_A", "mean_bond_A", "voronoi_volume_A3", "bader_charge_e"], "rows": [["Ge", 0.0, 1, 4, 2.42, 2.43, 22.1, -0.04], ["Ge", 0.0, 1, 4, 2.44, 2.48, 24.9, 0.01], ["Ge", 1.24, 2, 4, 2.44, 2.45, 23.7, -0.02], ["Ge", 1.73, 2, 4, 2.39, 2.43, 21.7, -0.02], ["Ge", 2.29, 2, 4, 2.46, 2.48, 23.6, 0.02], ["Ge", 2.72, 2, 4, 2.44, 2.46, 23.2, 0.01], ["Ge", 3.92, 2, 4, 2.39, 2.43, 22.2, 0.0], ["Ge", 4.05, 2, 4, 2.45, 2.46, 22.8, 0.01], ["Ge", "bulk", null, 4, 2.46, 2.46, 22.9, 0.0]]}, "band_edges_eV": {"about": "The bicrystal's levels are of its sampled k-points alone, which can miss their extremes by tenths of an eV, and a level within about 0.05 eV of an edge can't be told from it. The grains' edges are the perfect crystal's, aligned by the potentials at the atoms in their middles, and where the grains differ, the edge nearer to midgap is taken, and their offset alone narrows the cell's gap. A level beyond its edge, or a gap wider than the crystal's, comes from that sampling or the thin grains, and means only that no level was found in the gap there.", "r²SCAN": {"gap": 0.28, "the_perfect_crystal's_gap": 0.35, "highest_filled_level_over_the_valence_edge": -0.09, "lowest_empty_level_over_the_conduction_edge": -0.16}, "HSE06": {"gap": 0.62, "the_perfect_crystal's_gap": 0.72, "highest_filled_level_over_the_valence_edge": -0.1, "lowest_empty_level_over_the_conduction_edge": -0.2}}, "r²SCAN_structure": {"about": "The relaxed bicrystal, in Cartesian Å. One boundary lies at z = 15.66, and the other at about 0.", "cell": [[4.014, 0.0, 0.0], [-2.007, 8.748, 0.0], [0.0, 0.0, 31.326]], "atoms": ["Ge -1.00 6.38 0.00", "Ge 1.00 7.77 0.00", "Ge 1.00 2.04 1.24", "Ge 3.01 0.72 1.73", "Ge -1.00 5.33 2.29", "Ge 1.00 3.97 2.72", "Ge 1.00 8.49 3.92", "Ge -1.00 7.10 4.05", "Ge 1.00 3.02 5.03", "Ge 3.01 1.65 5.45", "Ge -1.00 6.18 6.32", "Ge 1.00 4.83 6.69", "Ge 3.01 0.71 7.72", "Ge -1.00 8.04 7.94", "Ge 1.00 3.92 8.97", "Ge 3.01 2.57 9.34", "Ge -1.00 7.10 10.21", "Ge 1.00 5.73 10.63", "Ge 3.01 1.65 11.62", "Ge 1.00 0.25 11.74", "Ge 1.00 4.78 12.95", "Ge 3.01 3.42 13.37", "Ge -1.00 8.03 13.93", "Ge 1.00 6.71 14.43", "Ge 3.01 2.37 15.66", "Ge 1.00 0.98 15.66", "Ge 1.00 6.71 16.90", "Ge -1.00 8.03 17.39", "Ge 3.01 3.42 17.96", "Ge 1.00 4.78 18.38", "Ge 1.00 0.25 19.58", "Ge 3.01 1.65 19.71", "Ge 1.00 5.73 20.69", "Ge -1.00 7.10 21.11", "Ge 3.01 2.57 21.99", "Ge 1.00 3.92 22.35", "Ge -1.00 8.04 23.39", "Ge 3.01 0.71 23.60", "Ge 1.00 4.83 24.64", "Ge -1.00 6.18 25.00", "Ge 3.01 1.65 25.88", "Ge 1.00 3.02 26.30", "Ge -1.00 7.10 27.28", "Ge 1.00 8.49 27.41", "Ge 1.00 3.97 28.61", "Ge -1.00 5.33 29.03", "Ge 3.01 0.72 29.59", "Ge 1.00 2.04 30.09"]}, "notes_on_the_results": {"doubts": ["On the final mesh the cleaved cell has a force of 0.4 eV/Å left.", "In HSE06 the cleaved cell is spin-polarised."]}, "run_times": ["search for the boundary's low forms, on Tersoff's potential for silicon (in LAMMPS) and the learned potential PET-MAD: 378 s on 16 vCPUs (AMD EPYC).", "search for the boundary's low forms, on Kumagai's potential for silicon (in LAMMPS) and the learned potential PET-MAD: 272 s on 16 vCPUs (AMD EPYC).", "r²SCAN relaxation of the bulk, in our DFT code (2 atoms): 6 s on 16 vCPUs (AMD EPYC).", "r²SCAN relaxation of one form of the boundary, with single points of it and of the perfect crystal, in our DFT code (48 atoms): 318 s on 8 vCPUs (Intel Xeon).", "r²SCAN single points of the bicrystal and the perfect crystal, in our DFT code (48 atoms): 214 s on 16 vCPUs (Intel Xeon Platinum 8375C).", "search for the weakest cut, on the learned potential PET-MAD (48 atoms): 42 s on 16 vCPUs (AMD EPYC).", "r²SCAN relaxation and single point of the cleaved cell, in our DFT code, 2 runs (48 atoms): 289 to 344 s each on 16 vCPUs (AMD EPYC 9R45).", "HSE06 relaxation of the bulk, in our DFT code (2 atoms): 26 s on 16 vCPUs (AMD EPYC).", "HSE06 single points of the bicrystal and the perfect crystal, in our DFT code (48 atoms): 23 s on one H100.", "HSE06 single point of the cleaved cell, in our DFT code (48 atoms): 28 s on one H100.", "PBEsol relaxation of the bulk, in our DFT code (2 atoms): 5 s on 16 vCPUs (AMD EPYC).", "PBEsol single points of the bicrystal and the perfect crystal, in our DFT code (48 atoms): 283 s on 8 vCPUs (Intel Xeon).", "PBEsol single point of the cleaved cell, in our DFT code (48 atoms): 229 s on 16 vCPUs (AMD EPYC).", "search for the perfect crystal's weakest flat cut, on the learned potential PET-MAD (22 atoms): 18 s on 8 vCPUs (Intel Xeon).", "r²SCAN relaxation and single point of the cleaved cell, in our DFT code (22 atoms): 327 s on 8 vCPUs (Intel Xeon)."]}